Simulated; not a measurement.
{"material": "P4/ncc Sr₃SiO₅(101) on Fm-3m SrSe(100)", "family": "junctions of semiconductors and insulators", "design": {"substrate": "SrSe", "film": "Sr3SiO5", "fit": 1}, "method": "One abrupt interface between two stoichiometric slabs in vacuum, at 0 K, with the film strained to the substrate. Indices are on the axes of each space group's standard setting. Each crystal was relaxed beforehand in r²SCAN+rVV10 in VASP. The learned potential PET-MAD ranked its faces and endings, and with D3 chose the arrangement, and but for magnetic metals and some other magnets set the film's thinning and inner displacements and each slab's far face, which DFT holds as they are. r²SCAN+rVV10 in our DFT code (PAW, 480 eV, dipole correction) relaxed up to 6 Å on each side of the interface, and the same atoms of each slab alone, for up to three pairs of endings. The values are those of the pair with the highest work of separation less the cost of its two cuts, which is the potential's less what the bare slabs gain in DFT. Band edges are those of the unstrained bulk crystals in HSE06, plus any spin–orbit shift from r²SCAN in VASP, lined up by the atoms' potentials in each slab's middle, and followed to the interface along any field there.", "check_against_measurements": {"summary": "The valence offsets were compared with published measurements on 103 pairs, whatever face was measured, and the conduction offsets on 40, many of them derived from measured gaps. They were 0.91 and 0.93 eV off (root mean square). Half of the valence offsets were within 0.38 eV, but 19 missed by over 1 eV, and the worst by 3.9 eV. Sorted afterwards, those with a face that is said to be made neutral by a partly filled plane, or with a warning of a field, did no better than predicting no change, and those with a gap of over 6 eV were about 1.2 eV off. The work and the dipole are unchecked. About a fifth of the library was added after this comparison: most of its magnets, ordered alloys and semimetals, every crystal of over 24 atoms, and those with Pr, Nd or a noble gas.", "properties": {"valence offset": {"bar": "missed, with a mean error in a change of 0.92 eV, against a bar of 0.35 and 1.76 for predicting no change", "least_change_taken_as_resolved": "0.95 eV"}, "conduction offset": {"bar": "missed, with a mean error in a change of 0.70 eV, against a bar of 0.35 and 1.42 for predicting no change", "least_change_taken_as_resolved": "0.95 eV"}}}, "known_limit": "Our DFT code often warns that a k-mesh, which is shifted off Γ, lacks the crystal's symmetry. For 107 bulk crystals with that warning, the HSE06 gaps were within 0.1 eV of VASP's. Its effect on the slabs is untested.", "warnings": ["Only those faces of Sr₃SiO₅ that have small cells were tried, so it may have one of lower energy.", "Nothing tests how far the two crystals would react in time, or whether this interface could be grown. Other faces, endings or oxygen contents can give very different values."], "caution": "Some of these results are doubtful; see the notes after them.", "substrate": {"formula": "SrSe", "space_group": "Fm-3m", "lattice_lengths_A": [6.251, 6.251, 6.251], "face": "(100)", "cells_in_the_ending": 1, "outer_planes_before_relaxing": "SrSe, SrSe at 3.1 Å", "on_the_relaxed_bare_face": "each element's outermost atom lies at a depth of 0.0 Å for Se and 0.1 Å for Sr", "hse06_gap_eV": 2.94, "r2scan_rvv10_gap_without_spin_orbit_coupling_eV": 2.6, "spin_orbit_coupling_included": true, "bare_ionisation_energy_eV": 4.92, "bare_electron_affinity_eV": 1.98}, "film": {"formula": "Sr3SiO5", "space_group": "P4/ncc", "lattice_lengths_A": [6.902, 6.902, 10.787], "face": "(101)", "cells_in_the_ending": 1, "outer_planes_before_relaxing": "O₃, Sr₂O at 1.1 Å, Sr₂Si₂O₂ at 1.4 Å, Sr₂O at 1.8 Å (the cut goes through a plane of O₄, and leaves it partly filled, with O₃)", "on_the_relaxed_bare_face": "each element's outermost atom lies at a depth of 0.0 Å for O, 0.5 Å for Sr and 1.0 Å for Si", "note": "The lattice lengths are the unstrained crystal's, and the bare levels the strained film's.", "hse06_gap_eV": 5.61, "r2scan_rvv10_gap_without_spin_orbit_coupling_eV": 4.64, "spin_orbit_coupling_included": true, "bare_ionisation_energy_eV": 5.9, "bare_electron_affinity_eV": 0.29}, "fit": "2 cells of Sr₃SiO₅(101) on 9 of SrSe(100), with [010] along [011], in 175.8 Å² and 360 atoms; the film is strained by +3.5% and −3.9% in the plane and +0.4% along its normal", "values": {"valence_offset_eV": -1.26, "conduction_offset_eV": 1.42, "work_of_separation_J_per_m2": 0.82, "shortest_distance_across_A": 2.35, "interface_dipole_eV": -0.28, "alignment": "straddling (type I), with the lower conduction edge in SrSe and the higher valence edge in SrSe"}, "standard_errors": {}, "definitions": {"valence_offset_eV": "The film's valence edge less the substrate's.", "conduction_offset_eV": "The film's conduction edge less the substrate's.", "work_of_separation_J_per_m2": "The energy to part the interface into two relaxed slabs, with the film still strained.", "shortest_distance_across_A": "The shortest distance between an atom of the substrate and one of the film.", "interface_dipole_eV": "How far joining raises the film's levels against the substrate's, from where a common vacuum level puts them."}, "search": ["the learned potential PET-MAD, with D3's dispersion, relaxed 32 placings of 2 pairs of endings, and has a work of separation of 0.85 J/m² for this one", "SrSe ends, before relaxing and in one cell of its face, in SrSe, SrSe at 3.1 Å", "Sr₃SiO₅ ends, before relaxing and in one cell of its face, in O₃, Sr₂O at 1.1 Å, Sr₂Si₂O₂ at 1.4 Å, Sr₂O at 1.8 Å (the cut goes through a plane of O₄, and leaves it partly filled, with O₃)"], "other_endings": ["in the same DFT with Sr₃SiO₅ ending in O₂, O at 0.5 Å, Sr₂O at 1.2 Å, Sr₂Si₂O₂ at 1.6 Å (the cut goes through a plane of O₄, and leaves it partly filled, with O₂), which ranks 0.06 J/m² behind: valence offset −1.13 eV, conduction offset +1.54 eV, dipole −0.13 eV and work of separation 0.82 J/m², with a bare ionisation energy of 5.93 eV for Sr₃SiO₅ and O–Sr nearest across (its joined cell's furthest atom, of O, moved 1.27 Å; less sure, for a rearranged joined cell and a rearranged bare slab)"], "bonding": "shortest distance across 2.35 Å (O–Sr, the film's atom first); contacts within 1.17 times their covalent radii and 0.7 Å of both atoms' shortest: O–Sr 4.5 per nm² at 2.35–3.05 Å, Sr–Se 5.7 per nm² at 3.05–3.58 Å, Si–Sr 0.6 per nm² at 3.25 Å, Sr–Sr 1.1 per nm² at 3.60–3.85 Å", "structure": {"cell_A": [[13.261, 0.0, 0.0], [0.0, 13.261, 0.0], [0.0, 0.0, 51.2]], "symbols": "Sr Se Sr Se Sr Se Sr Se Sr Se Sr Se Sr Se Sr Se Sr Se Sr Se Sr Se Sr Se Sr Se Sr Se Sr Se Sr Se Sr Se Sr Se Sr Se Sr Se Sr Se Sr Se Sr Se Sr Se Sr Se Sr Se Sr Se Sr Se Sr Se Sr Se Sr Se Sr Se Sr Se Sr Se Sr Se Sr Se Sr Se Sr Se Sr Se Sr Se Sr Se Sr Se Sr Se Sr Se Sr Se Sr Se Sr Se Sr Se Sr Se Sr Se Sr Se Sr Se Sr Se Sr Se O O O Sr Sr O O Sr Si Si Sr O O Sr Sr O O O O O O Sr Sr O O Sr Si Si Sr O O Sr Sr O O O O O O Sr Sr O O Sr Si Si Sr O O Sr Sr O O O O O O Sr Sr O O Sr Si Si Sr O O Sr Sr O O O O O O Sr Sr O O Sr Si Si Sr O O Sr Sr O O O O O O Sr Sr O O Sr Si Si Sr O O Sr Sr O O O O O O Sr Sr O O Sr Si Si Sr O O Sr Sr O O O O O O Sr Sr O O Sr Si Si Sr O O Sr Sr O O O O O O Sr Sr O O Sr Si Si Sr O O Sr Sr O O O O O O Sr Sr O O Sr Si Si Sr O O Sr Sr O O O O O O Sr Sr O O Sr Si Si Sr O O Sr Sr O O O O O O Sr Sr O O Sr Si Si Sr O O Sr Sr O O O O O O Sr Sr O O Sr Si Si Sr O O Sr Sr O O O O O O Sr Sr O O Sr Si Si Sr O O Sr Sr O O O", "substrate_atoms": 108, "positions_from_the_learned_potential_A": [[2.21, 2.21, 6.95], [0.0, 0.0, 6.87], [0.0, 0.0, 9.99], [2.21, 2.21, 10.02], [2.21, 2.21, 13.13], [0.0, 0.0, 13.13], [0.0, 0.0, 16.25], [2.21, 2.21, 16.25], [2.15, 2.19, 19.29], [13.21, 13.2, 19.39], [13.09, 0.2, 22.48], [2.12, 2.21, 22.23], [2.21, 6.63, 6.95], [0.0, 4.42, 6.87], [0.0, 4.43, 9.99], [2.21, 6.63, 10.02], [2.21, 6.63, 13.13], [0.0, 4.42, 13.13], [13.26, 4.42, 16.25], [2.21, 6.63, 16.25], [2.23, 6.62, 19.38], [0.01, 4.49, 19.34], [0.16, 4.43, 22.63], [2.48, 6.61, 22.49], [2.21, 11.05, 6.95], [0.0, 8.84, 6.87], [0.0, 8.85, 9.99], [2.21, 11.05, 10.02], [2.21, 11.05, 13.13], [13.26, 8.84, 13.13], [0.0, 8.84, 16.25], [2.21, 11.05, 16.25], [2.2, 11.08, 19.45], [0.0, 8.84, 19.45], [0.09, 8.7, 22.6], [2.21, 11.09, 22.91], [6.63, 2.21, 6.95], [4.42, 0.0, 6.87], [4.43, 0.0, 9.99], [6.63, 2.21, 10.02], [6.63, 2.21, 13.13], [4.42, 0.0, 13.13], [4.42, 0.0, 16.25], [6.63, 2.21, 16.25], [6.65, 2.13, 19.33], [4.39, 13.24, 19.38], [4.28, 0.15, 22.65], [6.61, 2.07, 22.36], [6.63, 6.63, 6.95], [4.42, 4.42, 6.87], [4.43, 4.43, 9.99], [6.63, 6.63, 10.02], [6.63, 6.63, 13.13], [4.42, 4.42, 13.13], [4.42, 4.42, 16.25], [6.63, 6.63, 16.25], [6.64, 6.63, 19.35], [4.44, 4.39, 19.23], [4.44, 4.2, 22.13], [6.48, 6.49, 22.42], [6.63, 11.05, 6.95], [4.42, 8.84, 6.87], [4.43, 8.85, 9.99], [6.63, 11.05, 10.02], [6.63, 11.05, 13.13], [4.42, 8.84, 13.13], [4.42, 8.84, 16.25], [6.63, 11.05, 16.25], [6.66, 11.1, 19.4], [4.43, 8.89, 19.38], [4.58, 8.86, 22.4], [6.65, 11.21, 22.49], [11.05, 2.21, 6.95], [8.84, 0.0, 6.87], [8.85, 0.0, 9.99], [11.05, 2.21, 10.02], [11.05, 2.21, 13.13], [8.84, 0.0, 13.13], [8.84, 0.0, 16.25], [11.05, 2.21, 16.25], [11.08, 2.27, 19.32], [8.91, 13.24, 19.36], [9.04, 0.19, 22.49], [11.1, 2.44, 22.28], [11.05, 6.63, 6.95], [8.84, 4.42, 6.87], [8.85, 4.43, 9.99], [11.05, 6.63, 10.02], [11.05, 6.63, 13.13], [8.84, 4.42, 13.13], [8.84, 4.42, 16.25], [11.05, 6.63, 16.25], [11.04, 6.61, 19.48], [8.82, 4.44, 19.29], [8.66, 4.32, 22.39], [11.02, 6.63, 22.93], [11.05, 11.05, 6.95], [8.84, 8.84, 6.87], [8.85, 8.85, 9.99], [11.05, 11.05, 10.02], [11.05, 11.05, 13.13], [8.84, 8.84, 13.13], [8.84, 8.84, 16.25], [11.05, 11.05, 16.25], [11.04, 11.0, 19.46], [8.84, 8.83, 19.54], [8.64, 8.8, 22.84], [11.06, 10.98, 22.94], [6.35, 7.33, 44.24], [11.18, 4.2, 44.33], [9.83, 12.68, 44.19], [10.04, 10.14, 43.61], [6.63, 3.47, 43.87], [5.43, 1.06, 43.6], [8.85, 7.98, 43.54], [7.68, 13.08, 43.09], [11.13, 13.01, 43.27], [7.63, 6.84, 43.38], [10.85, 6.28, 43.52], [5.45, 11.65, 43.21], [8.23, 5.33, 43.45], [10.07, 2.72, 43.05], [6.59, 9.46, 42.82], [7.15, 7.1, 41.81], [7.93, 2.0, 42.19], [10.55, 0.1, 41.75], [8.56, 10.92, 41.88], [11.18, 9.16, 41.74], [5.75, 4.12, 41.54], [9.12, 8.14, 40.8], [5.81, 1.61, 40.8], [10.47, 5.97, 40.86], [6.91, 12.56, 40.57], [7.95, 4.74, 40.59], [7.9, 11.26, 40.41], [11.27, 4.58, 40.45], [11.23, 11.3, 40.38], [10.22, 3.31, 40.42], [7.12, 9.87, 40.04], [9.13, 1.11, 40.03], [5.77, 7.66, 39.99], [8.94, 11.74, 39.25], [7.89, 6.73, 39.13], [5.31, 4.89, 38.98], [7.16, 2.47, 38.95], [11.22, 0.63, 38.8], [10.16, 8.88, 38.68], [9.98, 6.27, 37.88], [6.67, 12.88, 37.89], [5.28, 10.77, 37.86], [8.94, 3.98, 37.58], [7.9, 9.33, 37.52], [11.2, 9.34, 37.5], [7.88, 2.72, 37.51], [11.22, 2.73, 37.49], [5.62, 8.09, 37.42], [8.59, 1.29, 37.15], [9.99, 12.44, 37.12], [6.67, 5.79, 37.12], [6.84, 3.19, 36.33], [7.9, 11.43, 36.21], [10.48, 9.59, 36.06], [8.62, 7.17, 36.03], [11.2, 5.34, 35.88], [5.62, 0.32, 35.76], [9.11, 4.32, 34.97], [5.8, 10.97, 34.97], [10.51, 2.22, 34.94], [6.85, 8.68, 34.66], [7.89, 0.77, 34.6], [7.9, 7.43, 34.59], [11.22, 0.78, 34.58], [11.2, 7.44, 34.57], [10.17, 12.79, 34.5], [7.19, 5.99, 34.23], [9.12, 10.5, 34.2], [5.8, 3.89, 34.2], [8.94, 7.89, 33.41], [7.89, 2.87, 33.29], [5.31, 1.04, 33.14], [7.16, 11.88, 33.12], [11.22, 10.04, 32.96], [10.16, 5.03, 32.84], [9.98, 2.42, 32.05], [6.67, 9.02, 32.05], [5.28, 6.92, 32.02], [8.94, 0.12, 31.75], [7.9, 5.47, 31.68], [11.2, 5.49, 31.66], [7.88, 12.13, 31.67], [11.22, 12.14, 31.65], [5.62, 4.23, 31.58], [8.59, 10.7, 31.31], [9.99, 8.59, 31.28], [6.67, 1.94, 31.29], [6.84, 12.59, 30.49], [7.9, 7.58, 30.37], [10.48, 5.74, 30.22], [8.62, 3.32, 30.19], [11.22, 1.5, 30.06], [5.61, 9.89, 29.91], [9.15, 0.53, 29.07], [5.84, 7.11, 29.11], [10.44, 11.63, 29.17], [6.96, 4.92, 28.78], [7.91, 10.3, 28.88], [7.95, 3.63, 28.72], [11.19, 10.26, 28.71], [11.28, 3.55, 28.72], [10.17, 8.98, 28.54], [7.13, 2.26, 28.3], [9.04, 6.63, 28.35], [5.81, 0.11, 28.37], [9.11, 3.96, 27.63], [7.9, 12.29, 27.38], [5.14, 10.64, 27.25], [7.18, 8.37, 27.49], [11.2, 6.3, 27.12], [10.61, 0.77, 27.14], [9.88, 11.9, 26.12], [6.59, 5.59, 25.5], [4.92, 3.08, 25.62], [8.7, 9.74, 25.65], [7.61, 2.06, 25.64], [11.04, 1.33, 25.64], [7.7, 8.47, 25.96], [10.96, 8.4, 25.97], [5.65, 0.41, 25.69], [8.58, 7.11, 25.7], [10.14, 4.8, 25.48], [6.66, 11.38, 25.54], [6.42, 8.65, 24.97], [8.12, 4.1, 24.67], [9.68, 0.88, 24.8], [12.98, 7.33, 44.24], [4.55, 4.2, 44.33], [3.2, 12.68, 44.19], [3.41, 10.14, 43.61], [13.26, 3.47, 43.87], [12.06, 1.06, 43.6], [2.22, 7.98, 43.54], [1.05, 13.08, 43.09], [4.5, 13.01, 43.27], [1.0, 6.84, 43.38], [4.22, 6.28, 43.52], [12.08, 11.65, 43.21], [1.6, 5.33, 43.45], [3.44, 2.72, 43.05], [13.22, 9.46, 42.82], [0.52, 7.1, 41.81], [1.3, 2.0, 42.19], [3.92, 0.1, 41.75], [1.93, 10.92, 41.88], [4.55, 9.16, 41.74], [12.38, 4.12, 41.54], [2.49, 8.14, 40.8], [12.44, 1.61, 40.8], [3.84, 5.97, 40.86], [0.28, 12.56, 40.57], [1.32, 4.74, 40.59], [1.27, 11.26, 40.41], [4.64, 4.58, 40.45], [4.6, 11.3, 40.38], [3.59, 3.31, 40.42], [0.49, 9.87, 40.04], [2.5, 1.11, 40.03], [12.4, 7.66, 39.99], [2.31, 11.74, 39.25], [1.26, 6.73, 39.13], [11.94, 4.89, 38.98], [0.53, 2.47, 38.95], [4.59, 0.63, 38.8], [3.53, 8.88, 38.68], [3.35, 6.27, 37.88], [0.04, 12.88, 37.89], [11.91, 10.77, 37.86], [2.3, 3.98, 37.58], [1.27, 9.33, 37.52], [4.57, 9.34, 37.5], [1.25, 2.72, 37.51], [4.59, 2.73, 37.49], [12.25, 8.09, 37.42], [1.96, 1.29, 37.15], [3.36, 12.44, 37.12], [0.04, 5.79, 37.12], [0.21, 3.19, 36.33], [1.27, 11.43, 36.21], [3.85, 9.59, 36.06], [1.99, 7.17, 36.03], [4.57, 5.34, 35.88], [12.26, 0.32, 35.76], [2.48, 4.32, 34.97], [12.43, 10.97, 34.97], [3.88, 2.22, 34.94], [0.22, 8.68, 34.66], [1.25, 0.77, 34.6], [1.27, 7.43, 34.59], [4.59, 0.78, 34.58], [4.57, 7.44, 34.57], [3.54, 12.79, 34.5], [0.56, 5.99, 34.23], [2.49, 10.5, 34.2], [12.43, 3.89, 34.2], [2.31, 7.89, 33.41], [1.26, 2.87, 33.29], [11.94, 1.04, 33.14], [0.53, 11.88, 33.12], [4.59, 10.04, 32.96], [3.53, 5.03, 32.84], [3.35, 2.42, 32.05], [0.04, 9.02, 32.05], [11.91, 6.92, 32.02], [2.3, 0.12, 31.75], [1.27, 5.47, 31.68], [4.57, 5.49, 31.66], [1.25, 12.13, 31.67], [4.59, 12.14, 31.65], [12.25, 4.23, 31.58], [1.96, 10.7, 31.31], [3.36, 8.59, 31.28], [0.04, 1.94, 31.29], [0.21, 12.59, 30.49], [1.27, 7.58, 30.37], [3.85, 5.74, 30.22], [1.99, 3.32, 30.19], [4.59, 1.49, 30.11], [12.25, 9.77, 29.86], [2.49, 0.61, 29.17], [12.37, 7.18, 29.24], [3.72, 11.67, 29.11], [0.27, 4.94, 28.83], [1.28, 10.28, 28.8], [1.3, 3.66, 28.75], [4.54, 10.3, 28.75], [4.67, 3.58, 28.62], [3.59, 8.94, 28.65], [0.5, 2.3, 28.32], [2.47, 6.66, 28.45], [12.47, 0.06, 28.41], [2.38, 4.13, 27.62], [1.22, 12.52, 27.3], [11.84, 10.62, 27.24], [0.45, 8.14, 27.53], [4.67, 6.24, 26.99], [3.87, 1.33, 27.34], [3.21, 12.06, 26.22], [0.06, 5.63, 26.34], [11.53, 2.86, 25.87], [2.06, 9.85, 26.26], [1.0, 2.01, 25.73], [4.42, 1.53, 25.81], [1.16, 8.5, 26.11], [4.31, 8.44, 26.2], [12.35, 0.41, 25.13], [2.11, 7.19, 25.87], [3.15, 4.95, 25.4], [0.07, 11.35, 25.43], [13.25, 8.75, 25.01], [0.98, 4.17, 24.84], [3.24, 0.94, 24.87]], "relaxed_positions_A": [[2.21, 2.21, 6.95], [0.0, 0.0, 6.87], [0.0, 0.0, 9.99], [2.21, 2.21, 10.02], [2.21, 2.21, 13.13], [0.0, 0.0, 13.13], [0.0, 0.0, 16.25], [2.21, 2.21, 16.25], [2.16, 2.19, 19.28], [13.22, 13.2, 19.39], [13.1, 0.19, 22.47], [2.12, 2.22, 22.23], [2.21, 6.63, 6.95], [0.0, 4.42, 6.87], [0.0, 4.43, 9.99], [2.21, 6.63, 10.02], [2.21, 6.63, 13.13], [0.0, 4.42, 13.13], [13.26, 4.42, 16.25], [2.21, 6.63, 16.25], [2.23, 6.63, 19.38], [0.02, 4.49, 19.34], [0.16, 4.44, 22.63], [2.48, 6.61, 22.5], [2.21, 11.05, 6.95], [0.0, 8.84, 6.87], [0.0, 8.85, 9.99], [2.21, 11.05, 10.02], [2.21, 11.05, 13.13], [13.26, 8.84, 13.13], [0.0, 8.84, 16.25], [2.21, 11.05, 16.25], [2.2, 11.08, 19.44], [0.01, 8.84, 19.46], [0.09, 8.7, 22.61], [2.21, 11.1, 22.93], [6.63, 2.21, 6.95], [4.42, 0.0, 6.87], [4.43, 0.0, 9.99], [6.63, 2.21, 10.02], [6.63, 2.21, 13.13], [4.42, 0.0, 13.13], [4.42, 0.0, 16.25], [6.63, 2.21, 16.25], [6.65, 2.13, 19.32], [4.39, 13.24, 19.39], [4.28, 0.16, 22.66], [6.61, 2.07, 22.37], [6.63, 6.63, 6.95], [4.42, 4.42, 6.87], [4.43, 4.43, 9.99], [6.63, 6.63, 10.02], [6.63, 6.63, 13.13], [4.42, 4.42, 13.13], [4.42, 4.42, 16.25], [6.63, 6.63, 16.25], [6.64, 6.63, 19.34], [4.44, 4.39, 19.23], [4.45, 4.21, 22.13], [6.49, 6.48, 22.42], [6.63, 11.05, 6.95], [4.42, 8.84, 6.87], [4.43, 8.85, 9.99], [6.63, 11.05, 10.02], [6.63, 11.05, 13.13], [4.42, 8.84, 13.13], [4.42, 8.84, 16.25], [6.63, 11.05, 16.25], [6.66, 11.1, 19.4], [4.43, 8.89, 19.38], [4.58, 8.87, 22.4], [6.66, 11.22, 22.51], [11.05, 2.21, 6.95], [8.84, 0.0, 6.87], [8.85, 0.0, 9.99], [11.05, 2.21, 10.02], [11.05, 2.21, 13.13], [8.84, 0.0, 13.13], [8.84, 0.0, 16.25], [11.05, 2.21, 16.25], [11.08, 2.27, 19.31], [8.91, 13.24, 19.37], [9.04, 0.19, 22.51], [11.11, 2.43, 22.28], [11.05, 6.63, 6.95], [8.84, 4.42, 6.87], [8.85, 4.43, 9.99], [11.05, 6.63, 10.02], [11.05, 6.63, 13.13], [8.84, 4.42, 13.13], [8.84, 4.42, 16.25], [11.05, 6.63, 16.25], [11.04, 6.61, 19.48], [8.82, 4.44, 19.29], [8.67, 4.31, 22.39], [11.03, 6.62, 22.93], [11.05, 11.05, 6.95], [8.84, 8.84, 6.87], [8.85, 8.85, 9.99], [11.05, 11.05, 10.02], [11.05, 11.05, 13.13], [8.84, 8.84, 13.13], [8.84, 8.84, 16.25], [11.05, 11.05, 16.25], [11.04, 11.0, 19.46], [8.83, 8.83, 19.55], [8.63, 8.79, 22.87], [11.07, 10.98, 22.98], [6.35, 7.33, 44.24], [11.18, 4.19, 44.33], [9.83, 12.67, 44.19], [10.04, 10.13, 43.62], [6.63, 3.47, 43.87], [5.43, 1.05, 43.6], [8.85, 7.98, 43.54], [7.68, 13.08, 43.1], [11.13, 13.01, 43.27], [7.63, 6.84, 43.38], [10.85, 6.28, 43.52], [5.45, 11.64, 43.22], [8.22, 5.32, 43.45], [10.07, 2.71, 43.05], [6.58, 9.46, 42.82], [7.15, 7.09, 41.82], [7.93, 1.99, 42.19], [10.55, 0.1, 41.76], [8.56, 10.92, 41.89], [11.18, 9.16, 41.74], [5.75, 4.11, 41.54], [9.12, 8.14, 40.8], [5.81, 1.6, 40.81], [10.47, 5.96, 40.87], [6.9, 12.55, 40.57], [7.95, 4.74, 40.59], [7.9, 11.25, 40.42], [11.26, 4.58, 40.45], [11.23, 11.29, 40.38], [10.22, 3.31, 40.42], [7.12, 9.87, 40.04], [9.13, 1.1, 40.03], [5.77, 7.65, 40.0], [8.94, 11.74, 39.25], [7.88, 6.72, 39.13], [5.31, 4.88, 38.98], [7.16, 2.47, 38.96], [11.21, 0.63, 38.8], [10.16, 8.87, 38.68], [9.98, 6.26, 37.89], [6.67, 12.87, 37.89], [5.28, 10.77, 37.86], [8.93, 3.97, 37.59], [7.9, 9.32, 37.52], [11.2, 9.33, 37.5], [7.88, 2.72, 37.51], [11.22, 2.73, 37.49], [5.62, 8.08, 37.42], [8.59, 1.28, 37.15], [9.98, 12.44, 37.12], [6.67, 5.79, 37.13], [6.84, 3.18, 36.34], [7.9, 11.42, 36.21], [10.47, 9.58, 36.06], [8.62, 7.17, 36.03], [11.2, 5.33, 35.88], [5.62, 0.32, 35.76], [9.11, 4.32, 34.97], [5.8, 10.97, 34.97], [10.5, 2.21, 34.94], [6.85, 8.68, 34.67], [7.88, 0.76, 34.6], [7.9, 7.42, 34.59], [11.22, 0.78, 34.58], [11.19, 7.43, 34.57], [10.16, 12.78, 34.51], [7.19, 5.99, 34.23], [9.11, 10.49, 34.21], [5.8, 3.88, 34.2], [8.94, 7.88, 33.42], [7.88, 2.87, 33.29], [5.31, 1.03, 33.14], [7.16, 11.88, 33.12], [11.21, 10.04, 32.96], [10.16, 5.02, 32.84], [9.98, 2.41, 32.05], [6.67, 9.02, 32.05], [5.28, 6.92, 32.02], [8.93, 0.12, 31.75], [7.9, 5.47, 31.68], [11.2, 5.48, 31.66], [7.88, 12.13, 31.67], [11.22, 12.14, 31.66], [5.62, 4.23, 31.59], [8.59, 10.69, 31.31], [9.98, 8.59, 31.29], [6.67, 1.93, 31.29], [6.84, 12.59, 30.5], [7.9, 7.57, 30.37], [10.47, 5.73, 30.22], [8.62, 3.32, 30.2], [11.21, 1.48, 30.08], [5.61, 9.88, 29.92], [9.14, 0.54, 29.09], [5.83, 7.1, 29.12], [10.43, 11.63, 29.18], [6.96, 4.93, 28.81], [7.91, 10.29, 28.87], [7.94, 3.63, 28.73], [11.19, 10.26, 28.72], [11.26, 3.53, 28.71], [10.17, 8.98, 28.55], [7.1, 2.27, 28.32], [9.03, 6.62, 28.35], [5.8, 0.11, 28.37], [9.08, 3.97, 27.63], [7.9, 12.3, 27.39], [5.14, 10.64, 27.27], [7.17, 8.35, 27.5], [11.2, 6.29, 27.13], [10.58, 0.82, 27.17], [9.89, 11.92, 26.13], [6.6, 5.6, 25.51], [4.94, 3.08, 25.64], [8.7, 9.76, 25.69], [7.6, 2.07, 25.65], [11.03, 1.35, 25.66], [7.71, 8.47, 25.97], [10.97, 8.4, 25.99], [5.64, 0.4, 25.71], [8.6, 7.12, 25.71], [10.13, 4.81, 25.48], [6.66, 11.37, 25.55], [6.43, 8.65, 24.97], [8.11, 4.1, 24.67], [9.68, 0.9, 24.81], [12.98, 7.33, 44.24], [4.55, 4.19, 44.33], [3.2, 12.67, 44.19], [3.41, 10.13, 43.62], [13.26, 3.47, 43.87], [12.06, 1.05, 43.6], [2.22, 7.98, 43.54], [1.05, 13.08, 43.1], [4.5, 13.01, 43.27], [1.0, 6.84, 43.38], [4.22, 6.28, 43.52], [12.08, 11.64, 43.22], [1.59, 5.32, 43.45], [3.44, 2.71, 43.05], [13.21, 9.46, 42.82], [0.52, 7.09, 41.82], [1.3, 1.99, 42.19], [3.92, 0.1, 41.76], [1.93, 10.92, 41.89], [4.54, 9.16, 41.74], [12.38, 4.11, 41.54], [2.49, 8.14, 40.8], [12.44, 1.6, 40.81], [3.84, 5.96, 40.87], [0.27, 12.55, 40.57], [1.32, 4.74, 40.59], [1.27, 11.25, 40.42], [4.63, 4.58, 40.45], [4.6, 11.29, 40.38], [3.59, 3.31, 40.42], [0.49, 9.87, 40.04], [2.5, 1.1, 40.03], [12.4, 7.65, 40.0], [2.31, 11.74, 39.25], [1.25, 6.72, 39.13], [11.94, 4.88, 38.98], [0.53, 2.47, 38.96], [4.58, 0.63, 38.8], [3.53, 8.87, 38.68], [3.35, 6.26, 37.89], [0.04, 12.87, 37.89], [11.91, 10.77, 37.86], [2.3, 3.97, 37.59], [1.27, 9.32, 37.52], [4.57, 9.33, 37.5], [1.25, 2.72, 37.51], [4.59, 2.73, 37.49], [12.25, 8.08, 37.42], [1.96, 1.28, 37.15], [3.35, 12.44, 37.12], [0.04, 5.79, 37.13], [0.21, 3.18, 36.34], [1.27, 11.42, 36.21], [3.84, 9.58, 36.06], [1.99, 7.17, 36.03], [4.57, 5.33, 35.88], [12.25, 0.32, 35.76], [2.48, 4.32, 34.97], [12.43, 10.97, 34.97], [3.87, 2.21, 34.94], [0.22, 8.68, 34.67], [1.25, 0.76, 34.6], [1.27, 7.42, 34.59], [4.59, 0.78, 34.58], [4.56, 7.43, 34.57], [3.53, 12.78, 34.51], [0.56, 5.99, 34.23], [2.48, 10.49, 34.21], [12.43, 3.88, 34.2], [2.31, 7.88, 33.42], [1.25, 2.87, 33.29], [11.94, 1.03, 33.14], [0.53, 11.88, 33.12], [4.58, 10.04, 32.96], [3.53, 5.02, 32.84], [3.35, 2.41, 32.05], [0.04, 9.02, 32.05], [11.91, 6.92, 32.02], [2.3, 0.12, 31.75], [1.27, 5.47, 31.68], [4.57, 5.48, 31.66], [1.25, 12.13, 31.67], [4.59, 12.14, 31.66], [12.25, 4.23, 31.59], [1.96, 10.69, 31.31], [3.35, 8.59, 31.29], [0.04, 1.93, 31.29], [0.21, 12.59, 30.5], [1.27, 7.57, 30.37], [3.84, 5.73, 30.22], [1.99, 3.32, 30.2], [4.59, 1.48, 30.12], [12.24, 9.78, 29.88], [2.48, 0.61, 29.17], [12.37, 7.18, 29.24], [3.72, 11.66, 29.13], [0.26, 4.94, 28.85], [1.27, 10.28, 28.79], [1.29, 3.66, 28.76], [4.54, 10.29, 28.76], [4.66, 3.57, 28.61], [3.59, 8.94, 28.66], [0.48, 2.29, 28.34], [2.46, 6.65, 28.46], [12.45, 0.05, 28.4], [2.36, 4.12, 27.61], [1.23, 12.5, 27.33], [11.85, 10.63, 27.26], [0.45, 8.14, 27.53], [4.67, 6.22, 27.01], [3.86, 1.34, 27.36], [3.22, 12.06, 26.23], [0.06, 5.61, 26.34], [11.54, 2.88, 25.89], [2.07, 9.84, 26.26], [0.99, 2.01, 25.74], [4.42, 1.53, 25.83], [1.17, 8.49, 26.11], [4.32, 8.43, 26.22], [12.33, 0.4, 25.2], [2.11, 7.17, 25.89], [3.15, 4.94, 25.4], [0.08, 11.33, 25.44], [13.26, 8.74, 25.01], [0.98, 4.18, 24.83], [3.23, 0.96, 24.88]], "largest_force_eV_per_A": 0.041}, "notes_on_the_results": {"warnings": ["Sr₃SiO₅'s bare levels, and so the dipole, are those of its partly filled plane, and may be far from a real surface's. So may the line-up, where the crystals hardly bond.", "The joined cell has rearranged, moving an atom of O in Sr₃SiO₅ by 1.3 Å, and another search could end elsewhere.", "Alone, the slab of Sr₃SiO₅ has rearranged, moving an atom of O by 1.4 Å, much as in the joined cell. Its bare levels are that slab's, and the work is measured against it."]}, "run_times": ["structure search with the learned potential PET-MAD and D3 (360 atoms): 1,903 s on 16 vCPUs (AMD EPYC).", "r²SCAN+rVV10 potentials and edges of a bulk crystal in our DFT code, 2 runs (2 to 36 atoms): 7 to 10 s each on 16 vCPUs (AMD EPYC, Intel Xeon).", "HSE06 band edges of a bulk crystal in our DFT code (2 atoms): 6 s on 16 vCPUs (AMD EPYC).", "HSE06 band edges of a bulk crystal in our DFT code (36 atoms): 8 s on 60 vCPUs (AMD EPYC).", "r²SCAN+rVV10 relaxation of a slab in our DFT code, 2 runs (360 atoms): 1,109 to 1,388 s each on 60 vCPUs (Intel Xeon).", "r²SCAN+rVV10 single point of a slab in our DFT code, 2 runs (360 atoms): 390 to 410 s each on 60 vCPUs (Intel Xeon).", "r²SCAN+rVV10 relaxation of a slab in our DFT code, 3 runs (108 to 252 atoms): 63 to 543 s each on 16 vCPUs (AMD EPYC).", "r²SCAN+rVV10 single point of a slab in our DFT code, 3 runs (108 to 252 atoms): 54 to 497 s each on 16 vCPUs (AMD EPYC, Intel Xeon)."]}